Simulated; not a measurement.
{"material": "P4/mbm Hf₃Ge₂(100) on Fm-3m RbBr(110)", "family": "metals on semiconductors and insulators", "design": {"substrate": "RbBr", "film": "Hf3Ge2", "fit": 1}, "method": "One abrupt interface between two stoichiometric slabs in vacuum, at 0 K, with the film strained to the substrate. Indices are on the axes of each space group's standard setting. Each crystal was relaxed beforehand in r²SCAN+rVV10 in VASP. The learned potential PET-MAD ranked its faces and endings, and with D3 chose the arrangement, and but for magnetic metals and some other magnets set the film's thinning and inner displacements and each slab's far face, which DFT holds as they are. r²SCAN+rVV10 in our DFT code (PAW, 480 eV, dipole correction) relaxed up to 6 Å on each side of the interface, and the same atoms of each slab alone, for up to three pairs of endings. The values are those of the pair with the highest work of separation less the cost of its two cuts, which is the potential's less what the bare slabs gain in DFT. Band edges are those of the unstrained bulk crystals in HSE06, plus any spin–orbit shift from r²SCAN in VASP, lined up by the atoms' potentials in each slab's middle, and followed to the interface along any field there.", "check_against_measurements": {"summary": "The barriers were compared with published measurements on 249 pairs, whatever face was measured and with a pair's two barriers related by its measured gap, and were 0.45 eV off for electrons and 0.53 for holes (root mean square), with the largest misses on wide gaps. Their differences between two substrates under one metal beat predicting none, though for electrons only narrowly without the gaps of over 5 eV, but those between two metals on one substrate didn't: they were 0.44 eV off against 0.38, though 70% of those measured at 0.2 eV or more had the right sign. The works were compared with those of 62 pairs, mostly from liquid drops on ceramics or glass and then raised by 28% (the median by which the solid metals' calculated surface energies exceed their liquids' measured surface tensions), and were 0.76 J/m² too high on average, most of all on nitrides, SiC and diamond, and their differences were worse than predicting none (1.04 against 0.54 J/m²). The dipole is unchecked. Where two metals' barriers were calculated to differ by 0.65 eV or more, the measured difference was typically a third of that, so a ranking of metals is the calculation's, and may not hold in real contacts. The 25 electron barriers that were calculated at 0.6 eV or less, with 1.5 eV or more for holes, were 0.5 eV too low on average. About a fifth of the library was added after this comparison: most of its magnets, ordered alloys and semimetals, every crystal of over 24 atoms, and those with Pr, Nd or a noble gas. Eleven electron barriers with those metals, seven of them Cr's, were then 0.77 eV off, or 0.43 without Cr on BN, which was 2.2 eV too low. Three more were stopped unfinished.", "properties": {"electron barrier": {"bar": "missed, with an error in a change of substrate of 0.63 eV, against a bar of 0.40 and 1.31 for predicting no change", "least_change_taken_as_resolved": "0.65 eV"}, "hole barrier": {"bar": "missed, with an error in a change of substrate of 0.80 eV, against a bar of 0.40 and 1.71 for predicting no change", "least_change_taken_as_resolved": "0.8 eV"}}, "failed": {"a barrier's change between two metals on one substrate": "an error of 0.44 eV, against a bar of 0.40 and 0.38 for predicting no change", "work of separation": "an error in a change of 1.04 J/m², against a bar of 0.45 and 0.54 for predicting no change"}}, "known_limit": "Against measurements of liquid metals on crystals with a gap, this method's works of separation did worse than predicting no change. They are those of ideal, clean faces, and can be many times the measured ones, above all on diamond, SiC and nitrides. Our DFT code often warns that a k-mesh, which is shifted off Γ, lacks the crystal's symmetry. For 107 bulk crystals with that warning, the HSE06 gaps were within 0.1 eV of VASP's. Its effect on the slabs is untested.", "warnings": ["Nothing tests how far the two crystals would react in time, or whether this interface could be grown. Other faces, endings or oxygen contents can give very different values."], "substrate": {"formula": "RbBr", "space_group": "Fm-3m", "lattice_lengths_A": [6.857, 6.857, 6.857], "face": "(110)", "cells_in_the_ending": 1, "outer_planes_before_relaxing": "RbBr, RbBr at 2.4 Å", "on_the_relaxed_bare_face": "each element's outermost atom lies at a depth of 0.0 Å for Br and 0.0 Å for Rb", "hse06_gap_eV": 5.36, "r2scan_rvv10_gap_without_spin_orbit_coupling_eV": 4.85, "spin_orbit_coupling_included": true, "bare_ionisation_energy_eV": 6.43, "bare_electron_affinity_eV": 1.07}, "film": {"formula": "Hf3Ge2", "space_group": "P4/mbm", "lattice_lengths_A": [7.088, 7.088, 3.684], "face": "(100)", "cells_in_the_ending": 1, "outer_planes_before_relaxing": "Hf, HfGe at 1.1 Å, HfGe at 2.5 Å", "on_the_relaxed_bare_face": "each element's outermost atom lies at a depth of 0.0 Å for Hf and 0.7 Å for Ge", "note": "The lattice lengths are the unstrained crystal's, and the bare levels the strained film's.", "bare_work_function_eV": 3.4}, "fit": "4 cells of Hf₃Ge₂(100) on 3 of RbBr(110), with [010] along [001], in 99.7 Å² and 128 atoms; the film is strained by −1.3% and −3.3% in the plane and +1.6% along its normal", "values": {"electron_barrier_eV": 0.62, "hole_barrier_eV": 4.74, "work_of_separation_J_per_m2": 0.92, "shortest_distance_across_A": 2.71, "interface_dipole_eV": 1.71}, "standard_errors": {}, "definitions": {"electron_barrier_eV": "The substrate's conduction edge less the Fermi level.", "hole_barrier_eV": "The Fermi level less the substrate's valence edge.", "work_of_separation_J_per_m2": "The energy to part the interface into two relaxed slabs, with the film still strained.", "shortest_distance_across_A": "The shortest distance between an atom of the substrate and one of the film.", "interface_dipole_eV": "How far joining raises the film's levels against the substrate's, from where a common vacuum level puts them."}, "search": ["the learned potential PET-MAD, with D3's dispersion, relaxed 32 placings of 2 pairs of endings, and has a work of separation of 0.94 J/m² for this one", "RbBr ends, before relaxing and in one cell of its face, in RbBr, RbBr at 2.4 Å", "Hf₃Ge₂ ends, before relaxing and in one cell of its face, in Hf, HfGe at 1.1 Å, HfGe at 2.5 Å"], "other_endings": ["in the same DFT with Hf₃Ge₂ ending in HfGe, HfGe at 1.6 Å, Hf at 2.6 Å, which ranks 0.28 J/m² behind: electron barrier 0.82 eV, hole barrier 4.54 eV, dipole +2.25 eV and work of separation 0.64 J/m², with a bare work function of 4.14 eV for Hf₃Ge₂ and Hf–Br nearest across (its joined cell's furthest atom, of Br, moved 0.72 Å)"], "bonding": "shortest distance across 2.71 Å (Hf–Br, the film's atom first); contacts within 1.17 times their covalent radii and 0.7 Å of both atoms' shortest: Hf–Br 5.0 per nm² at 2.71–3.10 Å, Ge–Rb 5.0 per nm² at 3.49–3.91 Å, Hf–Rb 4.0 per nm² at 3.73–4.16 Å", "structure": {"cell_A": [[0.0, 6.857, 0.0], [-14.545, 0.0, 0.0], [0.0, 0.0, 46.08]], "symbols": "Rb Br Rb Br Rb Br Rb Br Rb Br Rb Br Rb Br Rb Br Rb Br Rb Br Rb Br Rb Br Rb Br Rb Br Rb Br Rb Br Rb Br Rb Br Rb Br Rb Br Rb Br Rb Br Rb Br Rb Br Ge Hf Hf Ge Hf Ge Hf Hf Ge Hf Ge Hf Hf Ge Hf Ge Hf Hf Ge Hf Ge Hf Hf Ge Hf Ge Hf Hf Ge Hf Ge Hf Hf Ge Hf Ge Hf Hf Ge Hf Ge Hf Hf Ge Hf Ge Hf Hf Ge Hf Ge Hf Hf Ge Hf Ge Hf Hf Ge Hf Ge Hf Hf Ge Hf Ge Hf Hf Ge Hf Ge Hf Hf Ge Hf Ge Hf Hf Ge Hf", "substrate_atoms": 48, "positions_from_the_learned_potential_A": [[-7.28, 3.42, 6.66], [-7.26, 6.85, 6.64], [-9.69, 0.0, 8.97], [-9.7, 3.43, 8.97], [-7.27, 3.43, 11.44], [-7.27, 0.0, 11.44], [-9.7, 0.0, 13.86], [-9.7, 3.43, 13.86], [-7.27, 3.43, 16.28], [-7.27, 6.86, 16.28], [-9.7, 0.0, 18.71], [-9.7, 3.43, 18.71], [-7.36, 3.46, 21.06], [-7.36, 0.03, 21.28], [-9.82, 0.09, 23.69], [-10.13, 3.46, 23.77], [-2.43, 3.42, 6.66], [-2.41, 6.85, 6.64], [-4.84, 0.0, 8.97], [-4.85, 3.43, 8.97], [-2.42, 3.43, 11.44], [-2.42, 0.0, 11.44], [-4.85, 0.0, 13.86], [-4.85, 3.43, 13.86], [-2.42, 3.43, 16.28], [-2.42, 6.86, 16.28], [-4.85, 0.0, 18.71], [-4.85, 3.43, 18.71], [-2.36, 3.47, 21.05], [-2.34, 0.04, 21.28], [-4.84, 0.09, 23.55], [-4.87, 3.49, 23.36], [-12.13, 3.42, 6.66], [-12.11, 6.85, 6.64], [-14.54, 0.0, 8.97], [-0.0, 3.43, 8.97], [-12.12, 3.43, 11.44], [-12.12, 0.0, 11.44], [0.0, 0.0, 13.86], [0.0, 3.43, 13.86], [-12.12, 3.43, 16.28], [-12.12, 6.86, 16.28], [0.0, 0.0, 18.71], [0.0, 3.43, 18.71], [-12.12, 3.45, 20.95], [-12.12, 0.02, 21.21], [-14.42, 0.1, 23.68], [-14.1, 3.46, 23.76], [-4.85, 6.24, 39.44], [-6.67, 1.26, 39.01], [-6.67, 4.88, 37.98], [-4.85, 2.78, 37.78], [-4.85, 0.24, 36.74], [-4.85, 4.54, 35.84], [-6.67, 2.48, 35.59], [-6.67, 5.9, 34.39], [-4.85, 1.12, 34.12], [-4.85, 3.66, 33.18], [-4.85, 6.2, 32.24], [-6.67, 1.42, 31.98], [-6.67, 4.84, 30.79], [-4.85, 2.77, 30.52], [-4.85, 0.23, 29.6], [-4.86, 4.55, 28.64], [-6.68, 2.47, 28.37], [-6.68, 5.93, 27.24], [-4.85, 1.08, 26.9], [-4.9, 3.67, 26.03], [-8.49, 6.24, 39.44], [-10.31, 1.26, 39.01], [-10.31, 4.88, 37.98], [-8.49, 2.78, 37.78], [-8.49, 0.24, 36.74], [-8.49, 4.54, 35.84], [-10.31, 2.48, 35.59], [-10.31, 5.9, 34.39], [-8.49, 1.12, 34.12], [-8.49, 3.66, 33.18], [-8.49, 6.2, 32.24], [-10.31, 1.42, 31.98], [-10.31, 4.85, 30.79], [-8.5, 2.77, 30.52], [-8.48, 0.24, 29.6], [-8.48, 4.55, 28.67], [-10.32, 2.47, 28.34], [-10.31, 5.96, 27.33], [-8.47, 1.09, 26.85], [-8.59, 3.68, 26.07], [-12.13, 6.24, 39.44], [-13.95, 1.26, 39.01], [-13.95, 4.88, 37.98], [-12.13, 2.78, 37.78], [-12.13, 0.24, 36.74], [-12.13, 4.54, 35.84], [-13.95, 2.48, 35.59], [-13.94, 5.9, 34.39], [-12.13, 1.12, 34.12], [-12.13, 3.66, 33.18], [-12.13, 6.2, 32.24], [-13.94, 1.42, 31.98], [-13.95, 4.85, 30.79], [-12.13, 2.78, 30.52], [-12.13, 0.25, 29.59], [-12.13, 4.55, 28.66], [-13.94, 2.46, 28.33], [-13.95, 5.97, 27.33], [-12.12, 1.09, 26.77], [-12.14, 3.71, 26.02], [-1.22, 6.24, 39.44], [-3.04, 1.26, 39.01], [-3.04, 4.88, 37.98], [-1.22, 2.78, 37.78], [-1.22, 0.24, 36.74], [-1.22, 4.54, 35.84], [-3.04, 2.48, 35.59], [-3.04, 5.9, 34.39], [-1.22, 1.12, 34.12], [-1.22, 3.66, 33.18], [-1.22, 6.2, 32.24], [-3.04, 1.42, 31.98], [-3.04, 4.84, 30.79], [-1.21, 2.77, 30.52], [-1.24, 0.24, 29.6], [-1.22, 4.55, 28.66], [-3.03, 2.48, 28.36], [-3.04, 5.91, 27.23], [-1.26, 1.08, 26.84], [-1.07, 3.68, 26.07]], "relaxed_positions_A": [[-7.28, 3.42, 6.66], [-7.26, 6.85, 6.64], [-9.69, 0.0, 8.97], [-9.7, 3.43, 8.97], [-7.27, 3.43, 11.44], [-7.27, 0.0, 11.44], [-9.7, 0.0, 13.86], [-9.7, 3.43, 13.86], [-7.27, 3.43, 16.28], [-7.27, 6.86, 16.28], [-9.7, 0.0, 18.71], [-9.7, 3.43, 18.71], [-7.39, 3.46, 21.19], [-7.36, 0.03, 21.17], [-9.83, 0.11, 23.72], [-10.07, 3.49, 23.7], [-2.43, 3.42, 6.66], [-2.41, 6.85, 6.64], [-4.84, 0.0, 8.97], [-4.85, 3.43, 8.97], [-2.42, 3.43, 11.44], [-2.42, 0.0, 11.44], [-4.85, 0.0, 13.86], [-4.85, 3.43, 13.86], [-2.42, 3.43, 16.28], [-2.42, 6.86, 16.28], [-4.85, 0.0, 18.71], [-4.85, 3.43, 18.71], [-2.31, 3.46, 21.18], [-2.34, 0.03, 21.17], [-4.85, -0.05, 23.56], [-4.84, 3.32, 23.32], [-12.13, 3.42, 6.66], [-12.11, 6.85, 6.64], [-14.54, 0.0, 8.97], [-0.0, 3.43, 8.97], [-12.12, 3.43, 11.44], [-12.12, 0.0, 11.44], [0.0, 0.0, 13.86], [0.0, 3.43, 13.86], [-12.12, 3.43, 16.28], [-12.12, 6.86, 16.28], [0.0, 0.0, 18.71], [0.0, 3.43, 18.71], [-12.12, 3.44, 21.02], [-12.12, 0.01, 21.12], [-14.41, 0.1, 23.72], [-14.18, 3.48, 23.7], [-4.86, 6.23, 39.42], [-6.68, 1.25, 38.99], [-6.68, 4.87, 37.96], [-4.86, 2.78, 37.76], [-4.86, 0.23, 36.72], [-4.86, 4.54, 35.82], [-6.67, 2.47, 35.57], [-6.67, 5.89, 34.37], [-4.86, 1.11, 34.1], [-4.86, 3.65, 33.16], [-4.86, 6.19, 32.22], [-6.67, 1.41, 31.96], [-6.67, 4.84, 30.76], [-4.86, 2.76, 30.49], [-4.85, 0.22, 29.58], [-4.86, 4.54, 28.6], [-6.67, 2.46, 28.34], [-6.68, 5.93, 27.19], [-4.86, 1.07, 26.86], [-4.87, 3.64, 26.01], [-8.49, 6.23, 39.42], [-10.31, 1.25, 38.99], [-10.31, 4.87, 37.96], [-8.49, 2.78, 37.76], [-8.49, 0.23, 36.72], [-8.49, 4.54, 35.82], [-10.31, 2.47, 35.57], [-10.31, 5.89, 34.37], [-8.49, 1.11, 34.1], [-8.49, 3.65, 33.16], [-8.49, 6.19, 32.22], [-10.31, 1.41, 31.96], [-10.31, 4.84, 30.76], [-8.5, 2.76, 30.49], [-8.48, 0.23, 29.57], [-8.49, 4.54, 28.62], [-10.31, 2.46, 28.32], [-10.32, 5.97, 27.29], [-8.47, 1.1, 26.81], [-8.59, 3.68, 26.05], [-12.13, 6.23, 39.42], [-13.95, 1.25, 38.99], [-13.95, 4.87, 37.96], [-12.13, 2.78, 37.76], [-12.13, 0.23, 36.72], [-12.13, 4.54, 35.82], [-13.95, 2.47, 35.57], [-13.95, 5.89, 34.37], [-12.13, 1.11, 34.1], [-12.13, 3.65, 33.16], [-12.13, 6.19, 32.22], [-13.95, 1.41, 31.96], [-13.95, 4.84, 30.76], [-12.13, 2.76, 30.49], [-12.13, 0.23, 29.55], [-12.13, 4.53, 28.62], [-13.94, 2.46, 28.32], [-13.93, 5.97, 27.29], [-12.13, 1.13, 26.72], [-12.13, 3.71, 26.01], [-1.22, 6.23, 39.42], [-3.04, 1.25, 38.99], [-3.04, 4.87, 37.96], [-1.22, 2.78, 37.76], [-1.22, 0.23, 36.72], [-1.22, 4.54, 35.82], [-3.04, 2.47, 35.57], [-3.04, 5.89, 34.37], [-1.22, 1.11, 34.1], [-1.22, 3.65, 33.16], [-1.22, 6.19, 32.22], [-3.04, 1.41, 31.96], [-3.04, 4.84, 30.76], [-1.22, 2.76, 30.49], [-1.24, 0.23, 29.57], [-1.22, 4.54, 28.62], [-3.04, 2.46, 28.33], [-3.04, 5.93, 27.19], [-1.24, 1.1, 26.81], [-1.11, 3.68, 26.05]], "largest_force_eV_per_A": 0.029}, "run_times": ["structure search with the learned potential PET-MAD and D3 (128 atoms): 189 s on 16 vCPUs (AMD EPYC).", "r²SCAN+rVV10 potentials and edges of a bulk crystal in our DFT code (2 atoms): 4 s on 16 vCPUs (AMD EPYC).", "HSE06 band edges of a bulk crystal in our DFT code (2 atoms): 5 s on 16 vCPUs (AMD EPYC).", "r²SCAN+rVV10 relaxation of a slab in our DFT code, 5 runs (48 to 128 atoms): 23 to 575 s each on 16 vCPUs (AMD EPYC).", "r²SCAN+rVV10 single point of a slab in our DFT code, 5 runs (48 to 128 atoms): 49 to 570 s each on 16 vCPUs (AMD EPYC, Intel Xeon)."]}